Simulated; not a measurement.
{"formula": "Tl2RaBr8", "space_group": "C2/m", "property": "band gap", "method": {"name": "HSE06, without phonons or spin–orbit coupling, but for the values that name the coupling", "program": "dft", "known_error": "In our tests on 150 semiconductors to which it gave 1 to 4 eV, HSE06 missed the measured gap by 0.3 eV on average, and was up to about 1 eV too narrow in ionic ones."}, "notes": ["HSE06's band edges were sought on its k-mesh, at points where the ground state's bands lie at or near their edges, and where its own levels pointed to a narrower gap. So a place that symmetry doesn't fix is usually taken from those bands, and is only rough.", "The change that spin–orbit coupling makes to the gap is from HSE06 made self-consistent with it.", "In our tests on 16 gaps under 4 eV, HSE06 with the coupling was 0.2 eV narrower than measured on average, and it can be 1 eV narrower in an ionic crystal.", "Coordinates of k are in the reciprocal axes of the conventional cell.", "The remaining notes are on the crystal's structure and ground state.", "Nearly all the compounds of Ra from which the hull is built are copies of like elements' compounds, so a missing competing phase is likelier than usual."], "values": {"band_gap_eV": 2.43, "gap_type": "indirect, but nearly direct", "valence_top_at": "near k = (0.52, 0, 0.14)", "conduction_bottom_at": "Γ", "least_direct_gap_eV": 2.44, "least_direct_gap_at": "Γ", "band_gap_with_spin_orbit_eV": 2.34, "gap_type_with_spin_orbit": "direct, or nearly so", "least_direct_gap_with_spin_orbit_eV": 2.34}, "structure": {"cell": {"a": 14.73, "b": 7.416, "c": 7.94, "beta": 108.41}, "sites": [["Tl", "4i", 0.2195, 0, 0.7064], ["Ra", "2a", 0, 0, 0], ["Br", "4i", 0.1886, 0, 0.3604], ["Br", "4i", 0.4032, 0, 0.8074], ["Br", "8j", 0.1242, 0.2597, 0.7928]], "relaxed_in": "r²SCAN+rVV10", "starting_structure": "a guess, made by putting other elements into another crystal's structure, with its cell estimated from like compounds, by learned potentials and a fit to DFT's volumes"}, "ground_state": {"method": "r²SCAN+rVV10", "program": "dft", "energy_above_hull_meV_per_atom": 57, "band_gap_eV": 1.74, "band_gap_with_spin_orbit_eV": 1.68, "magnetic_order": "none"}, "notes_on_the_results": {"notes": ["At their nearest, the two edges' k-points lie 0.30 Å⁻¹ apart."]}, "run_times": {"this_property": ["HSE06 single point with band energies, 2 runs (11 atoms): 28 s (12 k-points, bands at 1 k-point) and 35 s (3×3×3 k-mesh, bands at 8 k-points) on 16 vCPUs (Intel Xeon).", "HSE06+SOC single point with band energies (11 atoms, 12 k-points, bands at 1 k-point): 5.5 min on 32 vCPUs (Intel Xeon).", "Together these used 3.2 vCPU-hours."]}}